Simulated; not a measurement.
{"film": "amorphous In–Ga–Zn oxide (In:Ga:Zn = 1:3:2)", "defect": "an oxygen vacancy", "series": "Oxygen vacancies in amorphous In–Ga–Zn oxide (In:Ga:Zn = 1:3:2), from site to site", "method": "Plane-wave PAW DFT in our DFT code, at the one k-point (¼, ¼, ¼) and at the film's own fixed lattice. r²SCAN found the structures, with the middle of a smooth cutoff at 330 eV in the searches and then at 540 eV. HSE06, DD-PBE0 and HISS are single points at those structures, at 510 eV. DD-PBE0 has 1/ε∞ = 0.294 of exact exchange, by the film's calculated ε∞, and HISS is a double range-separated hybrid. An even number of electrons was relaxed without spin, and then tested for a lower magnetic state in r²SCAN, but in the hybrids only at saddles with a narrow gap. \"HSE06, relaxed\" is no single point, but has each structure converged again in HSE06. At each charge DFT relaxed starting structures about the site, and for a full shell that stayed there a learned potential proposed more. The lowest form at the site was taken, which needn't be the lowest in the cell. Where hops were searched, it then settled, step by step, into any lower minimum that it reaches with its electrons kept, either over less than 0.2 eV or, if that minimum is no hop away, by a way no higher than its lowest hop. Values are for the settled form unless they say otherwise. A vacancy lies at that O site of the perfect film which is left over when all O are matched to those by the least movement, so it can move while trapped electrons stay on some of the same metals. An ionised one often settles at another site, and its main level then includes that move. Annealing, which wasn't done, would let an ionised one find lower sites and the glass close up further about it, and so raise its levels. A hop moves an O or H by over 1.5 Å to another site, or changes what an H is bonded to. It keeps any trapped electrons at every minimum and saddle on its way, and in r²SCAN has a barrier back of at least 0.15 eV. Its barrier is r²SCAN's highest saddle over the start, with no zero-point energy or correction for images. Where it has several, those within 0.1 eV of that one were tested too, and some lower ones, as where its prefactor is large. Its rate adds the waiting time over any of them that lengthens the wait by a quarter or more in some method. An untested one may still be the slowest. A rate is along that one way, and counts no time in any minimum but the start. A hop's end may fall further. A single hop may be undone, so these aren't the activation energies of diffusion. Climbing-image nudged elastic bands (NEBs) ran towards the likeliest neighbouring minima. A saddle was sought at each hump, and any that converged was relaxed down both sides, until saddles, or NEBs with no hump, joined the two ends, or a few rounds had run. The lowest hops found are given, with each sort of end in turn. Rates are from harmonic transition-state theory with quantum modes and no thermal expansion, times Skodje and Truhlar's tunnelling factor for a parabolic barrier. A prefactor is one saddle's rate divided by exp(−barrier/kT), so it includes the zero-point energy, which the barrier leaves out. Every method's rate has r²SCAN's prefactor, in which any other mode within 15 cm⁻¹ of zero counts as 15. The modes are the whole cell's, at the lower cutoff. Structures and charges are r²SCAN's. In, Ga and Zn count as bonded to O within 2.65, 2.35 and 2.5 Å, and to H within 2.45, 2.2 and 2.25. A bond to O is broken or made if it passes that by 0.15 Å on both sides. Coordinates are in Å from the O, the vacant site, the H or the middle of two H.", "film's_making": "The film is modelled by 8 cubic, periodic and stoichiometric cells of 168 atoms, with no surface and no hydrogen of their own. A learned potential cooled each from a melt, at 10 K/ps from 1,900 to 700 K, at no pressure. r²SCAN relaxed the cells to zero pressure, though a cube keeps a shear stress of about 1 GPa, and aged them: it put a vacancy (neutral, and +2) or a proton at each O, or a hydride beside each metal atom, relaxed, undid that and relaxed again, and kept any form that was over 0.04 eV lower with no O–O or metal–metal bond. A wider search can still find lower ones. A sputtered or ALD film isn't made so, and its structure may differ.", "known_errors": "At 34 sites r²SCAN's search was repeated with twice the effort and another seed. Of their 50 lowest barriers, 37 stayed within 0.05 eV. The rest moved by a median of 24%, and three several-fold, mostly as the defect began in another form. At the full cutoff and with opposite finite differences, 12 hops' r²SCAN prefactors moved by 0.08 of a decade (root mean square; 20%), but the harmonic approximation itself wasn't tested. Converged again in cells eight times as large, in r²SCAN at the lower cutoff, 61 barriers moved by 0.10 eV (root mean square; 12% of their mean), and most where the defect rearranges the film widely. Nine more had saddles whose filled level lay over r²SCAN's conduction edge or within 0.3 eV of it, and at least four of those ionised. Even with their electrons kept at the defect, the nine fell by 25% on average (17% in HSE06 at those structures), and two by over 75%. At the same structures, 31 r²SCAN barriers differed in VASP by 0.05 eV (root mean square; 6%). Against the RPA at the same structures, 36 barriers of defects with H were on average 12% lower in r²SCAN, and 7 to 8% in HSE06 and DD-PBE0, while HISS's scattered by 12%. For 24 of bare vacancies, the root mean square difference was 5% in HSE06 and DD-PBE0, 10% in r²SCAN and 14% in HISS. ", "lab_check": "We found no measured barrier or rate that is known to be this defect's, so these values are unchecked. Models of films' anneals and transistors' drift that were built on like calculations have missed their tests against measurements.", "cell": {"atoms": "In12 Ga36 Zn24 O96", "side_Å": 12.84, "film's_density_g/cm³": 5.48}, "site": "cell 8, site 94 (InGa2), an O that was chosen at random, apart from its cell's others", "charges": [{"charge": "+2", "start": {"vacant_O_site_in_the_perfect_film": {"its_metals_(and_how_many_O_each_has)": "Ga at 1.84 Å (4 O), Ga at 1.86 Å (5 O), In at 2.22 Å (6 O)", "Bader_charge_e": -1.31, "electron's_potential_energy_over_the_mean_at_O_eV": 0.19}}, "search": "12 relaxations at neighbouring places, 18 NEBs and 18 saddles", "hops": [{"hop": "the vacancy moves", "saddles_on_the_way": 1, "at_the_highest": "a rearrangement on the way", "film's_change": {"furthest_move": "O by 1.84 Å", "move_over_0.5_Å": "4 O, 4 Ga and 2 Zn", "bonds_broken": "5 Ga–O and 2 Zn–O", "bonds_made": "3 Ga–O and 4 Zn–O"}, "saddle": {"its_unstable_mode_moves_most": "Ga", "moving_O's_metals": "Ga at 1.85 Å (5 O), Ga at 2.05 Å (5 O), In at 2.13 Å (6 O)", "atoms_within_3.5_Å_of_the_moving_O_xyz": "O 0.00 0.00 0.00; Ga 0.06 1.81 0.41; Ga -0.75 -0.37 1.87; In -0.46 -0.56 -2.00; O -0.34 1.47 2.17; O 0.02 -2.07 1.69; O 0.48 1.85 -1.89; Ga 2.86 -0.50 -0.20; O -2.56 -0.69 -1.40; O -2.62 -0.08 1.63; O -1.49 2.69 -0.25; O 0.01 -2.68 -1.70; Zn -0.45 -3.17 0.22; O 1.53 2.89 0.42; O 3.02 0.31 1.38; Ga -3.31 0.42 -0.09; O 1.27 -0.63 -3.16", "imaginary_wavenumber_cm⁻¹": 95}, "end": {"metals_about_the_emptied_site": "Ga3"}, "end_over_the_start_eV": {"r²SCAN": -0.8, "HSE06": -0.84, "DD-PBE0": -0.85, "HISS": -0.88, "HSE06, relaxed": -0.84}, "barrier_eV": {"r²SCAN": 0.47, "HSE06": 0.49, "DD-PBE0": 0.51, "HISS": 0.52, "HSE06, relaxed": 0.5}, "barrier's_range_across_methods": {"eV": 0.05, "percent_of_their_mean": 10}, "zero-point_change_eV": -0.02, "rates": {"100 °C": {"prefactor_THz": 9.8, "log10_of_the_rate_per_second": {"r²SCAN": 6.7, "HSE06": 6.3, "DD-PBE0": 6.1, "HISS": 6.0, "HSE06, relaxed": 6.3}, "range_in_decades": 0.7}, "250 °C": {"prefactor_THz": 9.3, "log10_of_the_rate_per_second": {"r²SCAN": 8.4, "HSE06": 8.2, "DD-PBE0": 8.0, "HISS": 8.0, "HSE06, relaxed": 8.2}, "range_in_decades": 0.5}, "400 °C": {"prefactor_THz": 9.1, "log10_of_the_rate_per_second": {"r²SCAN": 9.4, "HSE06": 9.3, "DD-PBE0": 9.1, "HISS": 9.1, "HSE06, relaxed": 9.2}, "range_in_decades": 0.4}}}, {"hop": "the vacancy moves", "saddles_on_the_way": 3, "at_the_highest": "a rearrangement on the way", "film's_change": {"furthest_move": "O by 1.63 Å", "move_over_0.5_Å": "4 O, 3 Ga and 1 Zn", "bonds_broken": "2 In–O, 4 Ga–O and 1 Zn–O", "bonds_made": "4 Ga–O and 1 Zn–O"}, "saddle": {"its_unstable_mode_moves_most": "O", "moving_O's_metals": "Zn at 1.89 Å (5 O), Zn at 2.00 Å (5 O), In at 2.04 Å (5 O)", "atoms_within_3.5_Å_of_the_moving_O_xyz": "O 0.00 0.00 0.00; Zn 0.68 1.72 -0.41; Zn 0.56 -1.92 -0.11; In -2.01 0.02 0.38; Ga 1.74 0.07 1.96; O -1.55 -2.09 0.67; O 1.50 -1.68 1.65; O -1.00 2.54 0.57; O 2.03 1.63 1.13; O 1.58 -1.81 -1.73; O -2.54 0.82 -1.57; O 2.34 1.87 -1.51; In -1.02 1.02 -3.05; Zn 2.39 -0.14 -2.39; O -2.46 0.98 2.27", "imaginary_wavenumber_cm⁻¹": 128}, "end": {"metals_about_the_emptied_site": "In2Ga"}, "end_over_the_start_eV": {"r²SCAN": 0.15, "HSE06": 0.09, "DD-PBE0": 0.1, "HISS": 0.07, "HSE06, relaxed": 0.09}, "barrier_eV": {"r²SCAN": 0.55, "HSE06": 0.54, "DD-PBE0": 0.55, "HISS": 0.56, "HSE06, relaxed": 0.53}, "barrier's_range_across_methods": {"eV": 0.03, "percent_of_their_mean": 6}, "zero-point_change_eV": -0.01, "rates": {"100 °C": {"prefactor_THz": 5.4, "log10_of_the_rate_per_second": {"r²SCAN": 5.4, "HSE06": 5.5, "DD-PBE0": 5.3, "HISS": 5.1, "HSE06, relaxed": 5.5}, "range_in_decades": 0.4}, "250 °C": {"prefactor_THz": 5.5, "log10_of_the_rate_per_second": {"r²SCAN": 7.5, "HSE06": 7.6, "DD-PBE0": 7.4, "HISS": 7.3, "HSE06, relaxed": 7.6}, "range_in_decades": 0.3}, "400 °C": {"prefactor_THz": 5.5, "log10_of_the_rate_per_second": {"r²SCAN": 8.7, "HSE06": 8.7, "DD-PBE0": 8.6, "HISS": 8.5, "HSE06, relaxed": 8.7}, "range_in_decades": 0.2}}}, {"hop": "the vacancy moves", "saddles_on_the_way": 2, "film's_change": {"furthest_move": "O by 2.69 Å", "move_over_0.5_Å": "4 O, 3 Ga and 2 Zn", "bonds_broken": "1 In–O, 4 Ga–O and 3 Zn–O", "bonds_made": "4 Ga–O and 1 Zn–O"}, "saddle": {"its_unstable_mode_moves_most": "O", "moving_O's_metals": "Ga at 1.88 Å (4 O), Zn at 2.03 Å (5 O), In at 2.06 Å (5 O)", "atoms_within_3.5_Å_of_the_moving_O_xyz": "O 0.00 0.00 0.00; Ga 1.51 -0.13 1.11; Zn 0.83 1.44 -1.16; In -1.95 -0.40 -0.54; O -0.66 2.43 -0.24; O 2.24 1.41 0.39; Ga -0.97 1.91 1.63; O 1.78 -1.89 0.79; Zn 0.79 -2.48 -0.80; O -1.26 -2.45 -0.25; O -2.61 1.32 0.81; O 1.69 0.57 2.79; O -2.29 0.43 -2.45", "imaginary_wavenumber_cm⁻¹": 133}, "end": {"metals_about_the_emptied_site": "In2Zn2"}, "end_over_the_start_eV": {"r²SCAN": 0.03, "HSE06": -0.05, "DD-PBE0": -0.08, "HISS": -0.19, "HSE06, relaxed": -0.05}, "barrier_eV": {"r²SCAN": 0.79, "HSE06": 0.71, "DD-PBE0": 0.7, "HISS": 0.64, "HSE06, relaxed": 0.71}, "barrier's_range_across_methods": {"eV": 0.14, "percent_of_their_mean": 20}, "zero-point_change_eV": 0.02, "rates": {"100 °C": {"prefactor_THz": 1.3, "log10_of_the_rate_per_second": {"r²SCAN": 1.5, "HSE06": 2.5, "DD-PBE0": 2.7, "HISS": 3.5, "HSE06, relaxed": 2.5}, "range_in_decades": 2.0}, "250 °C": {"prefactor_THz": 1.5, "log10_of_the_rate_per_second": {"r²SCAN": 4.6, "HSE06": 5.3, "DD-PBE0": 5.5, "HISS": 6.0, "HSE06, relaxed": 5.3}, "range_in_decades": 1.4}, "400 °C": {"prefactor_THz": 1.7, "log10_of_the_rate_per_second": {"r²SCAN": 6.3, "HSE06": 6.9, "DD-PBE0": 7.0, "HISS": 7.4, "HSE06, relaxed": 6.9}, "range_in_decades": 1.1}}}]}, {"charge": "0", "start": {"vacant_O_site_in_the_perfect_film": {"its_metals_(and_how_many_O_each_has)": "Ga at 1.84 Å (4 O), Ga at 1.86 Å (5 O), In at 2.22 Å (6 O)", "Bader_charge_e": -1.31, "electron's_potential_energy_over_the_mean_at_O_eV": 0.19}, "trapped_electrons": {"of_the_highest_filled_level": "Ga with 3 O has 21% (and gains 0.67 e), Ga with 4 O has 18% (and gains 0.55 e)", "closest_of_those_metals": "Ga–Ga at 2.44 Å, against 3.02 in the perfect film"}}, "search": "13 relaxations at neighbouring places, 11 NEBs and 12 saddles", "ionising": "It can give electrons to the conduction band. In r²SCAN the lowest such way found has its top 1.03 eV over the start. That is only an upper bound, and has no rate, since the band lies well over its true edge at this k-point.", "hops": "None with a converged saddle and its electrons trapped all the way was found within about 3.5 eV, which doesn't show that there is none."}], "note_on_the_runs": "A run of rough relaxations has up to four, with the time of all and the steps of the longest.", "run_times": ["rough r²SCAN relaxations of a search, in our DFT code, 7 runs (167 atoms): 62 to 459 s each on 8 vCPUs (AMD EPYC).", "rough r²SCAN bands, with their saddles and descents, in our DFT code, 29 runs (167 atoms): 107 to 1,820 s each on 8 vCPUs (AMD EPYC).", "r²SCAN saddle search and single point, in our DFT code, 4 runs (167 atoms): 230 to 484 s each on 8 vCPUs (AMD EPYC).", "single points in HSE06, DD-PBE0, HISS, with the search for lower states, in our DFT code (167 atoms): 38 s on one H100.", "HSE06 saddle search and single point, in our DFT code, 3 runs (167 atoms): 30 to 39 s each on one H200.", "r²SCAN relaxation and single point, in our DFT code, 3 runs (167 atoms): 208 to 248 s each on 8 vCPUs (AMD EPYC).", "single points in HSE06, DD-PBE0, HISS, with the search for lower states, in our DFT code, 5 runs (167 atoms): 36 to 49 s each on one H200.", "HSE06 relaxation and single point, in our DFT code, 3 runs (167 atoms): 21 to 29 s each on one H200.", "the whole cell's rough r²SCAN force constants, by finite differences, in our DFT code, 4 runs (167 atoms): 152 to 186 s each on one H200.", "the whole cell's rough r²SCAN force constants, by finite differences, in our DFT code, 2 runs (167 atoms): 175 to 272 s each on one H100.", "single points in r²SCAN, HSE06, DD-PBE0, HISS, with the search for lower states, in our DFT code, 4 runs (167 atoms): 39 to 43 s each on one H100."]}